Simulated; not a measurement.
{"formula": "Sn(SO3)2", "space_group": "P2_1/c", "property": "infrared spectrum", "method": {"name": "r²SCAN, from the harmonic vibrations at Γ and the Born charges", "program": "dft", "known_error": "In our tests of r²SCAN on 200 measured infrared and Raman lines of 41 crystals, half of the frequencies were within 1.6% and nine in ten within 7%, soft ones worst, but no intensity was compared with a measurement."}, "notes": ["By symmetry, the optical modes are 12Ag + 12Bg, seen in Raman spectra alone; and 14Au + 13Bu, seen in infrared spectra alone.", "Only a few kinds of bond are examined in naming a mode's motion, so it may also stretch others.", "The lines are at their harmonic, transverse frequencies. Stability away from Γ wasn't calculated. Intensities are areas, averaged over directions and for a mole of the formula as it's written. A relative one has the largest as 100, and is null where symmetry forbids the line. Brackets give the direction of the field that is absorbed. Only the main shares of the kinetic energy are given.", "The values leave out spin–orbit coupling.", "The remaining notes are on the crystal's structure and ground state.", "The gap in r²SCAN is typically 20 to 30% too narrow, by our tests."], "caution": "Some of these results are doubtful; see the notes after them.", "values": {"infrared_active_lines": 27, "strongest_line_cm-1": 847, "its_intensity_km_per_mol": 1873, "total_intensity_km_per_mol": 6963, "highest_polar_longitudinal_frequency_cm-1": 1048, "lines": [{"frequency_cm-1": 23, "symmetry": "Bg", "relative_intensity": null, "raman_active": true, "kinetic_energy": "O 98%", "motion": "turns SO₃ groups"}, {"frequency_cm-1": 38, "symmetry": "Au (∥ b)", "relative_intensity": 0, "raman_active": false, "kinetic_energy": "O 51%, Sn 38%"}, {"frequency_cm-1": 61, "symmetry": "Ag", "relative_intensity": null, "raman_active": true, "kinetic_energy": "O 59%, S 41%", "motion": "shifts SO₃ groups"}, {"frequency_cm-1": 104, "symmetry": "Ag", "relative_intensity": null, "raman_active": true, "kinetic_energy": "O 87%", "motion": "turns SO₃ groups"}, {"frequency_cm-1": 119, "symmetry": "Bu (⊥ b)", "relative_intensity": 0, "raman_active": false, "kinetic_energy": "O 98%", "motion": "turns SO₃ groups"}, {"frequency_cm-1": 124, "symmetry": "Au (∥ b)", "relative_intensity": 0, "raman_active": false, "kinetic_energy": "O 57%, Sn 28%, S 15%"}, {"frequency_cm-1": 145, "symmetry": "Bg", "relative_intensity": null, "raman_active": true, "kinetic_energy": "O 76%, S 24%", "motion": "shifts SO₃ groups"}, {"frequency_cm-1": 151, "symmetry": "Au (∥ b)", "relative_intensity": 0, "raman_active": false, "kinetic_energy": "O 59%, Sn 30%"}, {"frequency_cm-1": 157, "symmetry": "Au (∥ b)", "relative_intensity": 5, "raman_active": false, "kinetic_energy": "O 49%, Sn 29%, S 22%"}, {"frequency_cm-1": 159, "symmetry": "Bu (⊥ b)", "relative_intensity": 4, "raman_active": false, "kinetic_energy": "O 46%, S 36%, Sn 19%", "motion": "shifts SO₃ groups"}, {"frequency_cm-1": 176, "symmetry": "Ag", "relative_intensity": null, "raman_active": true, "kinetic_energy": "O 85%", "motion": "turns SO₃ groups"}, {"frequency_cm-1": 183, "symmetry": "Bu (⊥ b)", "relative_intensity": 13, "raman_active": false, "kinetic_energy": "O 58%, Sn 34%"}, {"frequency_cm-1": 183, "symmetry": "Bg", "relative_intensity": null, "raman_active": true, "kinetic_energy": "O 52%, S 48%", "motion": "shifts SO₃ groups"}, {"frequency_cm-1": 193, "symmetry": "Bu (⊥ b)", "relative_intensity": 1, "raman_active": false, "kinetic_energy": "Sn 46%, O 40%"}, {"frequency_cm-1": 205, "symmetry": "Au (∥ b)", "relative_intensity": 7, "raman_active": false, "kinetic_energy": "O 60%, Sn 25%"}, {"frequency_cm-1": 209, "symmetry": "Ag", "relative_intensity": null, "raman_active": true, "kinetic_energy": "O 61%, S 39%", "motion": "shifts SO₃ groups"}, {"frequency_cm-1": 212, "symmetry": "Bg", "relative_intensity": null, "raman_active": true, "kinetic_energy": "O 66%, S 34%", "motion": "turns SO₃ groups"}, {"frequency_cm-1": 226, "symmetry": "Bu (⊥ b)", "relative_intensity": 1, "raman_active": false, "kinetic_energy": "Sn 61%, O 30%"}, {"frequency_cm-1": 228, "symmetry": "Au (∥ b)", "relative_intensity": 0, "raman_active": false, "kinetic_energy": "Sn 46%, O 38%, S 17%"}, {"frequency_cm-1": 284, "symmetry": "Bg", "relative_intensity": null, "raman_active": true, "kinetic_energy": "O 86%", "motion": "turns SO₃ groups"}, {"frequency_cm-1": 306, "symmetry": "Ag", "relative_intensity": null, "raman_active": true, "kinetic_energy": "O 83%, S 17%", "motion": "turns SO₃ groups"}, {"frequency_cm-1": 326, "symmetry": "Bu (⊥ b)", "relative_intensity": 8, "raman_active": false, "kinetic_energy": "O 74%, Sn 16%"}, {"frequency_cm-1": 335, "symmetry": "Au (∥ b)", "relative_intensity": 1, "raman_active": false, "kinetic_energy": "O 66%, Sn 23%"}, {"frequency_cm-1": 365, "symmetry": "Ag", "relative_intensity": null, "raman_active": true, "kinetic_energy": "O 94%", "motion": "stretches Sn–O"}, {"frequency_cm-1": 393, "symmetry": "Bg", "relative_intensity": null, "raman_active": true, "kinetic_energy": "O 85%, S 15%"}, {"frequency_cm-1": 404, "symmetry": "Au (∥ b)", "relative_intensity": 9, "raman_active": false, "kinetic_energy": "O 75%, Sn 20%", "motion": "stretches Sn–O"}, {"frequency_cm-1": 415, "symmetry": "Bu (⊥ b)", "relative_intensity": 14, "raman_active": false, "kinetic_energy": "O 74%, Sn 22%", "motion": "stretches Sn–O"}, {"frequency_cm-1": 455, "symmetry": "Ag", "relative_intensity": null, "raman_active": true, "kinetic_energy": "O 71%, S 29%", "motion": "bends SO₃ groups"}, {"frequency_cm-1": 462, "symmetry": "Bg", "relative_intensity": null, "raman_active": true, "kinetic_energy": "O 76%, S 24%", "motion": "bends SO₃ groups"}, {"frequency_cm-1": 471, "symmetry": "Bu (⊥ b)", "relative_intensity": 0, "raman_active": false, "kinetic_energy": "O 64%, S 31%", "motion": "bends SO₃ groups"}, {"frequency_cm-1": 472, "symmetry": "Au (∥ b)", "relative_intensity": 0, "raman_active": false, "kinetic_energy": "O 68%, S 28%", "motion": "bends SO₃ groups"}, {"frequency_cm-1": 491, "symmetry": "Ag", "relative_intensity": null, "raman_active": true, "kinetic_energy": "O 86%", "motion": "bends SO₃ groups"}, {"frequency_cm-1": 494, "symmetry": "Bg", "relative_intensity": null, "raman_active": true, "kinetic_energy": "O 81%, S 19%", "motion": "bends SO₃ groups"}, {"frequency_cm-1": 502, "symmetry": "Au (∥ b)", "relative_intensity": 0, "raman_active": false, "kinetic_energy": "O 69%, S 20%", "motion": "bends SO₃ groups"}, {"frequency_cm-1": 507, "symmetry": "Bu (⊥ b)", "relative_intensity": 0, "raman_active": false, "kinetic_energy": "O 70%, S 23%", "motion": "bends SO₃ groups"}, {"frequency_cm-1": 650, "symmetry": "Ag", "relative_intensity": null, "raman_active": true, "kinetic_energy": "O 65%, S 35%", "motion": "bends SO₃ groups"}, {"frequency_cm-1": 662, "symmetry": "Bu (⊥ b)", "relative_intensity": 12, "raman_active": false, "kinetic_energy": "O 62%, S 34%", "motion": "bends SO₃ groups"}, {"frequency_cm-1": 670, "symmetry": "Au (∥ b)", "relative_intensity": 8, "raman_active": false, "kinetic_energy": "O 64%, S 33%", "motion": "bends SO₃ groups"}, {"frequency_cm-1": 678, "symmetry": "Bg", "relative_intensity": null, "raman_active": true, "kinetic_energy": "O 71%, S 29%", "motion": "bends SO₃ groups"}, {"frequency_cm-1": 801, "symmetry": "Ag", "relative_intensity": null, "raman_active": true, "kinetic_energy": "O 62%, S 38%", "motion": "stretches S–O antisymmetrically"}, {"frequency_cm-1": 831, "symmetry": "Bg", "relative_intensity": null, "raman_active": true, "kinetic_energy": "O 62%, S 38%", "motion": "stretches S–O antisymmetrically"}, {"frequency_cm-1": 846, "symmetry": "Ag", "relative_intensity": null, "raman_active": true, "kinetic_energy": "O 64%, S 36%", "motion": "stretches S–O antisymmetrically"}, {"frequency_cm-1": 847, "symmetry": "Bu (⊥ b)", "relative_intensity": 100, "raman_active": false, "kinetic_energy": "O 67%, S 33%", "motion": "stretches S–O antisymmetrically"}, {"frequency_cm-1": 862, "symmetry": "Au (∥ b)", "relative_intensity": 73, "raman_active": false, "kinetic_energy": "O 65%, S 35%", "motion": "stretches S–O antisymmetrically"}, {"frequency_cm-1": 891, "symmetry": "Au (∥ b)", "relative_intensity": 49, "raman_active": false, "kinetic_energy": "O 66%, S 34%", "motion": "stretches S–O antisymmetrically"}, {"frequency_cm-1": 926, "symmetry": "Bu (⊥ b)", "relative_intensity": 44, "raman_active": false, "kinetic_energy": "O 67%, S 33%", "motion": "stretches S–O antisymmetrically"}, {"frequency_cm-1": 982, "symmetry": "Bg", "relative_intensity": null, "raman_active": true, "kinetic_energy": "O 80%, S 20%", "motion": "stretches S–O symmetrically"}, {"frequency_cm-1": 989, "symmetry": "Bu (⊥ b)", "relative_intensity": 18, "raman_active": false, "kinetic_energy": "O 80%, S 19%", "motion": "stretches S–O symmetrically"}, {"frequency_cm-1": 991, "symmetry": "Au (∥ b)", "relative_intensity": 0, "raman_active": false, "kinetic_energy": "O 80%, S 19%", "motion": "stretches S–O symmetrically"}, {"frequency_cm-1": 1007, "symmetry": "Ag", "relative_intensity": null, "raman_active": true, "kinetic_energy": "O 83%, S 17%", "motion": "stretches S–O symmetrically"}, {"frequency_cm-1": 1042, "symmetry": "Bg", "relative_intensity": null, "raman_active": true, "kinetic_energy": "O 68%, S 32%", "motion": "stretches S–O antisymmetrically"}]}, "structure": {"cell": {"a": 4.734, "b": 8.421, "c": 7.083, "beta": 114}, "sites": [["Sn", "2a", 0, 0, 0], ["S", "4e", 0.3432, 0.1589, 0.7092], ["O", "4e", 0.0859, 0.0769, 0.7522], ["O", "4e", 0.2746, 0.1619, 0.2107], ["O", "4e", 0.3693, 0.6511, 0.581]], "relaxed_in": "r²SCAN", "starting_structure": "a guess, made by putting other elements into another crystal's structure, and relaxing or resizing it with learned potentials"}, "ground_state": {"method": "r²SCAN", "program": "dft", "energy_above_hull_meV_per_atom": 53, "magnetic_order": "none"}, "notes_on_the_results": {"notes": ["The Born charges, as means over directions and each element's atoms, are 4.68 for Sn, 2.73 for S and −1.69 for O. A line's dipole needn't follow from the mean Born charges, since their principal values run from 1.30 to 3.76 for S and from −3.62 to −0.75 for O.", "The lowest vibration at Γ, at 23 cm⁻¹, is too near zero to tell whether the crystal would distort."]}, "run_times": {"this_property": ["r²SCAN DFPT Γ-point phonons, permittivity and Born charges with their ground state (18 atoms, 40 k-points, further k-points of its own for the field's response): 29 s on 16 vCPUs (AMD EPYC)."]}}